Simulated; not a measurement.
{"material": "I4/m Zr₅Te₄(110) on Pnma GdGaO₃(001)", "family": "metals on semiconductors and insulators", "design": {"substrate": "GdGaO3", "film": "Zr5Te4", "fit": 1}, "method": "One abrupt interface between two stoichiometric slabs in vacuum, at 0 K, with the film strained to the substrate. Indices are on the axes of each space group's standard setting. Each crystal was relaxed beforehand in r²SCAN+rVV10 in VASP. The learned potential PET-MAD ranked its faces and endings, and with D3 chose the arrangement, and but for magnetic metals and some other magnets set the film's thinning and inner displacements and each slab's far face, which DFT holds as they are. r²SCAN+rVV10 in our DFT code (PAW, 480 eV, dipole correction) relaxed up to 6 Å on each side of the interface, and the same atoms of each slab alone, for up to three pairs of endings. The values are those of the pair with the highest work of separation less the cost of its two cuts, which is the potential's less what the bare slabs gain in DFT. Band edges are those of the unstrained bulk crystals in HSE06, plus any spin–orbit shift from r²SCAN in VASP, lined up by the atoms' potentials in each slab's middle, and followed to the interface along any field there.", "check_against_measurements": {"summary": "The barriers were compared with published measurements on 249 pairs, whatever face was measured and with a pair's two barriers related by its measured gap, and were 0.45 eV off for electrons and 0.53 for holes (root mean square), with the largest misses on wide gaps. Their differences between two substrates under one metal beat predicting none, though for electrons only narrowly without the gaps of over 5 eV, but those between two metals on one substrate didn't: they were 0.44 eV off against 0.38, though 70% of those measured at 0.2 eV or more had the right sign. The works were compared with those of 62 pairs, mostly from liquid drops on ceramics or glass and then raised by 28% (the median by which the solid metals' calculated surface energies exceed their liquids' measured surface tensions), and were 0.76 J/m² too high on average, most of all on nitrides, SiC and diamond, and their differences were worse than predicting none (1.04 against 0.54 J/m²). The dipole is unchecked. Where two metals' barriers were calculated to differ by 0.65 eV or more, the measured difference was typically a third of that, so a ranking of metals is the calculation's, and may not hold in real contacts. The 25 electron barriers that were calculated at 0.6 eV or less, with 1.5 eV or more for holes, were 0.5 eV too low on average. About a fifth of the library was added after this comparison: most of its magnets, ordered alloys and semimetals, every crystal of over 24 atoms, and those with Pr, Nd or a noble gas. Eleven electron barriers with those metals, seven of them Cr's, were then 0.77 eV off, or 0.43 without Cr on BN, which was 2.2 eV too low. Three more were stopped unfinished.", "properties": {"electron barrier": {"bar": "missed, with an error in a change of substrate of 0.63 eV, against a bar of 0.40 and 1.31 for predicting no change", "least_change_taken_as_resolved": "0.65 eV"}, "hole barrier": {"bar": "missed, with an error in a change of substrate of 0.80 eV, against a bar of 0.40 and 1.71 for predicting no change", "least_change_taken_as_resolved": "0.8 eV"}}, "failed": {"a barrier's change between two metals on one substrate": "an error of 0.44 eV, against a bar of 0.40 and 0.38 for predicting no change", "work of separation": "an error in a change of 1.04 J/m², against a bar of 0.45 and 0.54 for predicting no change"}}, "known_limit": "Against measurements of liquid metals on crystals with a gap, this method's works of separation did worse than predicting no change. They are those of ideal, clean faces, and can be many times the measured ones, above all on diamond, SiC and nitrides. Where our DFT code holds a lanthanide's 4f shell in the core, it uses pslibrary's PAW files with an added f projector. That projector was set by agreement with VASP, so a repeat in VASP isn't wholly independent.", "warnings": ["The 4f electrons of Gd are held in the core, as for a trivalent atom, by pslibrary's PAW files with an added f projector that was set by agreement with VASP.", "Nothing tests how far the two crystals would react in time, or whether this interface could be grown. Other faces, endings or oxygen contents can give very different values."], "caution": "Some of these results are doubtful; see the notes after them.", "substrate": {"formula": "GdGaO3", "space_group": "Pnma", "lattice_lengths_A": [5.528, 7.578, 5.285], "face": "(001)", "cells_in_the_ending": 1, "outer_planes_before_relaxing": "O₂, O at 0.5 Å, Gd₂Ga₂ at 1.0 Å, O at 1.6 Å", "on_the_relaxed_bare_face": "each element's outermost atom lies at a depth of 0.0 Å for O, 0.5 Å for Gd and 0.9 Å for Ga", "hse06_gap_eV": 5.82, "r2scan_rvv10_gap_without_spin_orbit_coupling_eV": 4.77, "spin_orbit_coupling_included": true, "bare_ionisation_energy_eV": 7.38, "bare_electron_affinity_eV": 1.56}, "film": {"formula": "Zr5Te4", "space_group": "I4/m", "lattice_lengths_A": [10.804, 10.804, 3.87], "face": "(110)", "cells_in_the_ending": 1, "outer_planes_before_relaxing": "ZrTe, Te at 0.8 Å, Zr at 2.1 Å, Zr at 2.5 Å", "on_the_relaxed_bare_face": "each element's outermost atom lies at a depth of 0.0 Å for Te and 0.3 Å for Zr", "note": "The lattice lengths are the unstrained crystal's, and the bare levels the strained film's.", "bare_work_function_eV": 3.56}, "fit": "3 cells of Zr₅Te₄(110) on 2 of GdGaO₃(001), with [1-1-3] along [110], in 83.8 Å² and 194 atoms; the film is strained by −0.8% and −4.8% in the plane and +2.5% along its normal", "values": {"electron_barrier_eV": 1.64, "hole_barrier_eV": 4.18, "work_of_separation_J_per_m2": 1.29, "shortest_distance_across_A": 1.97, "interface_dipole_eV": 0.36}, "standard_errors": {}, "definitions": {"electron_barrier_eV": "The substrate's conduction edge less the Fermi level.", "hole_barrier_eV": "The Fermi level less the substrate's valence edge.", "work_of_separation_J_per_m2": "The energy to part the interface into two relaxed slabs, with the film still strained.", "shortest_distance_across_A": "The shortest distance between an atom of the substrate and one of the film.", "interface_dipole_eV": "How far joining raises the film's levels against the substrate's, from where a common vacuum level puts them."}, "search": ["the learned potential PET-MAD, with D3's dispersion, relaxed 32 placings, and has a work of separation of 1.36 J/m² for this one", "GdGaO₃ ends, before relaxing and in one cell of its face, in O₂, O at 0.5 Å, Gd₂Ga₂ at 1.0 Å, O at 1.6 Å", "Zr₅Te₄ ends, before relaxing and in one cell of its face, in ZrTe, Te at 0.8 Å, Zr at 2.1 Å, Zr at 2.5 Å", "the potential has no spin, and was given Y in place of Gd"], "other_endings": [], "bonding": "shortest distance across 1.97 Å (Zr–O, the film's atom first); contacts within 1.17 times their covalent radii and 0.7 Å of both atoms' shortest: Zr–O 4.8 per nm² at 1.97–2.79 Å, Zr–Ga 1.2 per nm² at 2.84 Å, Te–Gd 4.8 per nm² at 3.21–3.69 Å", "structure": {"cell_A": [[5.528, 7.578, 0.0], [-5.528, 7.578, 0.0], [0.0, 0.0, 46.08]], "symbols": "O O O Gd Ga Ga Gd O O O O O O Gd Ga Ga Gd O O O O O O Gd Ga Ga Gd O O O O O O Gd Ga Ga Gd O O O O O O Gd Ga Ga Gd O O O O O O Gd Ga Ga Gd O O O O O O Gd Ga Ga Gd O O O O O O Gd Ga Ga Gd O O O O O O Gd Ga Ga Gd O O O O O O Gd Ga Ga Gd O O O O O O Gd Ga Ga Gd O O O O O O Gd Ga Ga Gd O O O O O O Gd Ga Ga Gd O O O O O O Gd Ga Ga Gd O O O Te Zr Te Zr Zr Zr Te Zr Te Te Zr Te Zr Zr Zr Te Zr Te Te Zr Te Zr Zr Zr Te Zr Te Te Zr Te Zr Zr Zr Te Zr Te Te Zr Te Zr Zr Zr Te Zr Te Te Zr Te Zr Zr Zr Te Zr Te", "substrate_atoms": 140, "positions_from_the_learned_potential_A": [[1.83, 3.61, 6.64], [-3.7, 7.75, 6.64], [0.12, 5.68, 7.06], [-2.6, 9.48, 7.41], [-5.36, 7.55, 7.55], [0.17, 3.82, 7.54], [2.43, 5.69, 7.45], [-0.31, 9.47, 7.73], [-1.63, 11.75, 8.49], [3.9, 7.19, 8.49], [1.07, 4.14, 9.2], [1.08, 7.22, 9.2], [-2.99, 9.47, 9.56], [-0.37, 13.26, 9.98], [-2.75, 7.57, 10.1], [-2.75, 11.38, 10.1], [0.34, 1.89, 10.21], [2.97, 5.68, 10.66], [-1.12, 10.93, 11.16], [-1.12, 8.02, 11.16], [1.66, 3.4, 11.69], [-3.87, 7.97, 11.69], [0.17, 5.68, 12.21], [-2.42, 9.47, 12.65], [0.0, 0.0, 12.74], [0.0, 3.79, 12.74], [2.42, 5.68, 12.83], [-0.17, 9.47, 13.27], [-1.66, 11.76, 13.79], [3.87, 7.19, 13.79], [1.11, 4.18, 14.34], [1.11, 7.19, 14.34], [-2.93, 9.47, 14.86], [-0.35, 13.26, 15.3], [-2.76, 7.58, 15.38], [2.76, 3.79, 15.38], [0.35, 1.89, 15.47], [2.93, 5.68, 15.91], [-1.11, 10.98, 16.43], [-1.11, 7.97, 16.43], [1.66, 3.4, 16.98], [-3.87, 7.97, 16.98], [0.17, 5.68, 17.5], [-2.42, 9.47, 17.94], [0.0, 0.0, 18.03], [0.0, 3.79, 18.03], [2.42, 5.68, 18.11], [-0.17, 9.47, 18.55], [-1.67, 11.78, 19.09], [3.85, 7.14, 19.07], [1.11, 4.18, 19.66], [1.08, 7.14, 19.68], [-2.92, 9.47, 20.18], [-0.33, 13.28, 20.56], [-2.8, 7.56, 20.67], [-2.75, 11.38, 20.66], [0.35, 1.92, 20.7], [3.0, 5.65, 21.29], [-1.08, 10.89, 21.68], [-1.14, 7.97, 21.96], [1.53, 3.36, 22.36], [-3.99, 8.04, 22.24], [0.29, 5.58, 22.87], [-2.47, 9.56, 23.12], [5.37, 7.7, 23.16], [-0.28, 3.75, 23.24], [2.58, 5.6, 23.43], [0.71, 10.05, 24.47], [-1.76, 11.5, 24.12], [3.82, 7.36, 24.19], [1.83, 11.19, 6.64], [1.83, 7.75, 6.64], [0.12, 13.26, 7.06], [2.92, 9.48, 7.41], [0.16, 7.55, 7.55], [0.17, 11.4, 7.54], [-3.1, 5.69, 7.45], [-0.31, 1.9, 7.73], [-1.63, 4.18, 8.49], [-1.62, 7.19, 8.49], [1.07, 11.72, 9.2], [-4.45, 7.22, 9.2], [2.54, 9.47, 9.56], [-0.37, 5.68, 9.98], [2.78, 7.57, 10.1], [-2.75, 3.8, 10.1], [0.34, 9.47, 10.21], [-2.55, 5.68, 10.66], [-1.12, 3.35, 11.16], [4.41, 8.02, 11.16], [1.66, 10.98, 11.69], [1.66, 7.97, 11.69], [0.17, 13.26, 12.21], [3.11, 9.47, 12.65], [-0.0, 7.58, 12.74], [0.0, 11.37, 12.74], [-3.11, 5.68, 12.83], [-0.17, 1.89, 13.27], [-1.66, 4.18, 13.79], [-1.66, 7.19, 13.79], [1.11, 11.76, 14.34], [-4.42, 7.19, 14.34], [2.6, 9.47, 14.86], [-0.35, 5.68, 15.3], [2.76, 7.58, 15.38], [2.76, 11.37, 15.38], [0.35, 9.47, 15.47], [-2.6, 5.68, 15.91], [-1.11, 3.4, 16.43], [4.42, 7.97, 16.43], [1.66, 10.98, 16.98], [1.66, 7.97, 16.98], [0.17, 13.26, 17.5], [3.11, 9.47, 17.94], [-0.0, 7.58, 18.03], [0.0, 11.37, 18.03], [-3.11, 5.68, 18.11], [-0.17, 1.89, 18.55], [-1.66, 4.23, 19.09], [-1.64, 7.18, 19.15], [1.11, 11.83, 19.6], [-4.41, 7.17, 19.61], [2.52, 9.47, 20.07], [-0.36, 5.63, 20.58], [2.77, 7.6, 20.67], [2.72, 11.35, 20.66], [0.34, 9.39, 20.74], [-2.56, 5.71, 21.28], [-1.13, 3.35, 21.59], [4.49, 7.91, 21.52], [1.52, 10.94, 22.15], [1.67, 8.03, 22.25], [0.32, 13.3, 22.93], [2.78, 9.68, 23.47], [0.15, 7.45, 23.44], [-0.05, 11.43, 23.31], [-2.99, 5.97, 23.42], [-0.41, 1.91, 24.03], [-1.95, 4.17, 24.03], [-2.79, 7.95, 24.56], [-1.22, 1.95, 39.44], [-1.23, 7.36, 39.11], [0.62, 5.23, 38.65], [0.62, 2.67, 37.3], [-3.07, 7.8, 36.79], [-1.22, 5.35, 36.38], [-1.22, 2.77, 35.04], [-4.91, 8.27, 34.25], [0.62, 6.05, 34.24], [0.62, 1.99, 31.61], [0.62, 7.34, 31.6], [-1.24, 5.27, 30.86], [-1.22, 2.69, 29.47], [-4.96, 7.79, 29.03], [0.62, 5.3, 28.66], [0.62, 2.73, 27.19], [4.33, 8.29, 26.08], [-1.1, 6.12, 26.55], [-3.07, 9.53, 39.44], [2.46, 7.36, 39.11], [-1.22, 12.81, 38.65], [-1.22, 10.25, 37.3], [0.62, 7.8, 36.79], [2.46, 5.35, 36.38], [-3.07, 10.34, 35.04], [-1.22, 8.27, 34.25], [4.31, 6.05, 34.24], [-1.22, 9.57, 31.61], [4.31, 7.34, 31.6], [2.48, 5.26, 30.86], [-3.08, 10.24, 29.48], [-1.18, 7.82, 29.07], [-1.25, 12.95, 28.58], [-1.26, 10.36, 27.23], [-3.06, 8.2, 26.51], [2.34, 6.18, 26.56], [0.62, 9.53, 39.44], [-4.91, 7.36, 39.11], [-3.07, 5.23, 38.65], [2.46, 10.25, 37.3], [4.31, 7.8, 36.79], [0.62, 12.93, 36.38], [0.62, 10.34, 35.04], [2.46, 8.27, 34.25], [-3.07, 6.05, 34.24], [2.46, 9.57, 31.61], [-3.07, 7.34, 31.6], [0.62, 12.84, 30.81], [0.65, 10.26, 29.44], [2.47, 7.84, 29.03], [-3.05, 5.41, 28.57], [2.54, 10.35, 27.19], [0.59, 8.58, 25.97], [0.57, 13.58, 26.42]], "relaxed_positions_A": [[1.83, 3.61, 6.64], [-3.7, 7.75, 6.64], [0.12, 5.68, 7.06], [-2.6, 9.48, 7.41], [-5.36, 7.55, 7.55], [0.17, 3.82, 7.54], [2.43, 5.69, 7.45], [-0.31, 9.47, 7.73], [-1.63, 11.75, 8.49], [3.9, 7.19, 8.49], [1.07, 4.14, 9.2], [1.08, 7.22, 9.2], [-2.99, 9.47, 9.56], [-0.37, 13.26, 9.98], [-2.75, 7.57, 10.1], [-2.75, 11.38, 10.1], [0.34, 1.89, 10.21], [2.97, 5.68, 10.66], [-1.12, 10.93, 11.16], [-1.12, 8.02, 11.16], [1.66, 3.4, 11.69], [-3.87, 7.97, 11.69], [0.17, 5.68, 12.21], [-2.42, 9.47, 12.65], [0.0, 0.0, 12.74], [0.0, 3.79, 12.74], [2.42, 5.68, 12.83], [-0.17, 9.47, 13.27], [-1.66, 11.76, 13.79], [3.87, 7.19, 13.79], [1.11, 4.18, 14.34], [1.11, 7.19, 14.34], [-2.93, 9.47, 14.86], [-0.35, 13.26, 15.3], [-2.76, 7.58, 15.38], [2.76, 3.79, 15.38], [0.35, 1.89, 15.47], [2.93, 5.68, 15.91], [-1.11, 10.98, 16.43], [-1.11, 7.97, 16.43], [1.66, 3.4, 16.98], [-3.87, 7.97, 16.98], [0.17, 5.68, 17.5], [-2.42, 9.47, 17.94], [0.0, 0.0, 18.03], [0.0, 3.79, 18.03], [2.42, 5.68, 18.11], [-0.17, 9.47, 18.55], [-1.65, 11.76, 19.09], [3.87, 7.18, 19.06], [1.13, 4.17, 19.61], [1.1, 7.16, 19.64], [-2.88, 9.46, 20.2], [-0.3, 13.26, 20.62], [-2.79, 7.57, 20.68], [-2.76, 11.38, 20.68], [0.35, 1.91, 20.72], [2.98, 5.67, 21.22], [-1.06, 10.95, 21.69], [-1.15, 7.95, 21.97], [1.57, 3.38, 22.27], [-3.99, 8.02, 22.24], [0.28, 5.57, 22.91], [-2.47, 9.58, 23.17], [5.37, 7.74, 23.21], [-0.29, 3.75, 23.25], [2.6, 5.67, 23.44], [0.62, 10.03, 24.46], [-1.8, 11.54, 24.14], [3.81, 7.46, 24.27], [1.83, 11.19, 6.64], [1.83, 7.75, 6.64], [0.12, 13.26, 7.06], [2.92, 9.48, 7.41], [0.16, 7.55, 7.55], [0.17, 11.4, 7.54], [-3.1, 5.69, 7.45], [-0.31, 1.9, 7.73], [-1.63, 4.18, 8.49], [-1.62, 7.19, 8.49], [1.07, 11.72, 9.2], [-4.45, 7.22, 9.2], [2.54, 9.47, 9.56], [-0.37, 5.68, 9.98], [2.78, 7.57, 10.1], [-2.75, 3.8, 10.1], [0.34, 9.47, 10.21], [-2.55, 5.68, 10.66], [-1.12, 3.35, 11.16], [4.41, 8.02, 11.16], [1.66, 10.98, 11.69], [1.66, 7.97, 11.69], [0.17, 13.26, 12.21], [3.11, 9.47, 12.65], [0.0, 7.58, 12.74], [0.0, 11.37, 12.74], [-3.11, 5.68, 12.83], [-0.17, 1.89, 13.27], [-1.66, 4.18, 13.79], [-1.66, 7.19, 13.79], [1.11, 11.76, 14.34], [-4.42, 7.19, 14.34], [2.6, 9.47, 14.86], [-0.35, 5.68, 15.3], [2.76, 7.58, 15.38], [2.76, 11.37, 15.38], [0.35, 9.47, 15.47], [-2.6, 5.68, 15.91], [-1.11, 3.4, 16.43], [4.42, 7.97, 16.43], [1.66, 10.98, 16.98], [1.66, 7.97, 16.98], [0.17, 13.26, 17.5], [3.11, 9.47, 17.94], [0.0, 7.58, 18.03], [0.0, 11.37, 18.03], [-3.11, 5.68, 18.11], [-0.17, 1.89, 18.55], [-1.65, 4.2, 19.07], [-1.63, 7.19, 19.14], [1.13, 11.8, 19.58], [-4.4, 7.18, 19.6], [2.56, 9.47, 20.1], [-0.33, 5.63, 20.62], [2.78, 7.61, 20.68], [2.73, 11.35, 20.69], [0.33, 9.41, 20.76], [-2.6, 5.72, 21.26], [-1.1, 3.43, 21.56], [4.47, 7.89, 21.56], [1.53, 10.96, 22.17], [1.65, 7.99, 22.26], [0.27, 13.31, 22.99], [2.74, 9.65, 23.57], [0.12, 7.45, 23.45], [-0.07, 11.44, 23.38], [-3.01, 5.95, 23.48], [-0.31, 1.96, 23.95], [-1.95, 4.14, 24.05], [-2.82, 7.95, 24.62], [-1.32, 1.92, 39.48], [-1.32, 7.34, 39.15], [0.53, 5.2, 38.69], [0.53, 2.64, 37.34], [-3.16, 7.78, 36.83], [-1.31, 5.32, 36.42], [-1.32, 2.74, 35.08], [-5.0, 8.25, 34.29], [0.53, 6.02, 34.28], [0.53, 1.97, 31.65], [0.53, 7.31, 31.64], [-1.33, 5.22, 30.92], [-1.32, 2.67, 29.51], [-5.06, 7.73, 29.06], [0.53, 5.26, 28.73], [0.53, 2.72, 27.24], [4.34, 8.19, 26.23], [-1.21, 6.08, 26.6], [-3.16, 9.5, 39.48], [2.37, 7.34, 39.15], [-1.32, 12.78, 38.69], [-1.31, 10.22, 37.34], [0.53, 7.78, 36.83], [2.37, 5.32, 36.42], [-3.16, 10.32, 35.08], [-1.32, 8.25, 34.29], [4.21, 6.02, 34.28], [-1.31, 9.54, 31.65], [4.21, 7.31, 31.64], [2.39, 5.22, 30.93], [-3.17, 10.24, 29.52], [-1.3, 7.78, 29.09], [-1.36, 12.86, 28.62], [-1.38, 10.28, 27.25], [-3.25, 8.15, 26.53], [2.24, 6.14, 26.59], [0.53, 9.5, 39.48], [-5.0, 7.34, 39.15], [-3.16, 5.2, 38.69], [2.37, 10.22, 37.34], [4.21, 7.78, 36.83], [0.53, 12.9, 36.42], [0.53, 10.32, 35.08], [2.37, 8.25, 34.29], [-3.16, 6.02, 34.28], [2.37, 9.54, 31.65], [-3.16, 7.31, 31.64], [0.53, 12.79, 30.87], [0.54, 10.23, 29.46], [2.4, 7.79, 29.06], [-3.13, 5.26, 28.63], [2.46, 10.25, 27.2], [0.47, 8.5, 26.07], [0.51, 13.45, 26.48]], "largest_force_eV_per_A": 0.075}, "notes_on_the_results": {"warnings": ["The joined cell has rearranged, moving an atom of O in GdGaO₃ by 1.4 Å, and another search could end elsewhere.", "The crystals have begun to react or mix, and the values include that. These atoms have lost at least half of their shortest bonds to their own crystal, and are bonded to the other: 1 O of GdGaO₃ (from Ga to Zr)."]}, "run_times": ["structure search with the learned potential PET-MAD and D3 (194 atoms): 529 s on 16 vCPUs (AMD EPYC).", "r²SCAN+rVV10 potentials and edges of a bulk crystal in our DFT code (20 atoms): 6 s on 16 vCPUs (AMD EPYC).", "HSE06 band edges of a bulk crystal in our DFT code (20 atoms): 21 s on 60 vCPUs (AMD EPYC).", "r²SCAN+rVV10 relaxation of a slab in our DFT code, 2 runs (140 to 194 atoms): 338 to 3,910 s each on 16 vCPUs (AMD EPYC).", "r²SCAN+rVV10 single point of a slab in our DFT code (194 atoms): 871 s on 60 vCPUs (Intel Xeon).", "r²SCAN+rVV10 single point of a slab in our DFT code (140 atoms): 569 s on 16 vCPUs (AMD EPYC).", "r²SCAN+rVV10 relaxation of a slab in our DFT code (54 atoms): 65 s on 16 vCPUs (AMD EPYC).", "r²SCAN+rVV10 single point of a slab in our DFT code (54 atoms): 45 s on 16 vCPUs (AMD EPYC)."]}